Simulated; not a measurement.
{"material": "P2₁/c NdCuS₂(001) on P-3m1 MgCl₂(0001)", "family": "junctions of semiconductors and insulators", "design": {"substrate": "MgCl2", "film": "NdCuS2", "fit": 1}, "method": "One abrupt interface between two stoichiometric slabs in vacuum, at 0 K, with the film strained to the substrate. Indices are on the axes of each space group's standard setting. Each crystal was relaxed beforehand in r²SCAN+rVV10 in VASP. The learned potential PET-MAD ranked its faces and endings, and with D3 chose the arrangement, and but for magnetic metals and some other magnets set the film's thinning and inner displacements and each slab's far face, which DFT holds as they are. r²SCAN+rVV10 in our DFT code (PAW, 480 eV, dipole correction) relaxed up to 6 Å on each side of the interface, and the same atoms of each slab alone, for up to three pairs of endings. The values are those of the pair with the highest work of separation less the cost of its two cuts, which is the potential's less what the bare slabs gain in DFT. Band edges are those of the unstrained bulk crystals in HSE06, plus any spin–orbit shift from r²SCAN in VASP, lined up by the atoms' potentials in each slab's middle, and followed to the interface along any field there.", "check_against_measurements": {"summary": "The valence offsets were compared with published measurements on 103 pairs, whatever face was measured, and the conduction offsets on 40, many of them derived from measured gaps. They were 0.91 and 0.93 eV off (root mean square). Half of the valence offsets were within 0.38 eV, but 19 missed by over 1 eV, and the worst by 3.9 eV. Sorted afterwards, those with a face that is said to be made neutral by a partly filled plane, or with a warning of a field, did no better than predicting no change, and those with a gap of over 6 eV were about 1.2 eV off. The work and the dipole are unchecked. About a fifth of the library was added after this comparison: most of its magnets, ordered alloys and semimetals, every crystal of over 24 atoms, and those with Pr, Nd or a noble gas.", "properties": {"valence offset": {"bar": "missed, with a mean error in a change of 0.92 eV, against a bar of 0.35 and 1.76 for predicting no change", "least_change_taken_as_resolved": "0.95 eV"}, "conduction offset": {"bar": "missed, with a mean error in a change of 0.70 eV, against a bar of 0.35 and 1.42 for predicting no change", "least_change_taken_as_resolved": "0.95 eV"}}}, "warnings": ["The 4f electrons of Nd are held in the core, as for a trivalent atom, by pslibrary's PAW files with an added f projector that was set by agreement with VASP.", "In real NdCuS₂, 4f levels can lie inside this gap, which may then be narrower, and neither code has them.", "Nothing tests how far the two crystals would react in time, or whether this interface could be grown. Other faces, endings or oxygen contents can give very different values."], "caution": "Some of these results are doubtful; see the notes after them.", "substrate": {"formula": "MgCl2", "space_group": "P-3m1", "lattice_lengths_A": [3.615, 3.615, 5.845], "face": "(0001)", "cells_in_the_ending": 1, "outer_planes_before_relaxing": "Cl, Mg at 1.4 Å, Cl at 2.7 Å", "on_the_relaxed_bare_face": "each element's outermost atom lies at a depth of 0.0 Å for Cl and 1.4 Å for Mg", "hse06_gap_eV": 7.0, "r2scan_rvv10_gap_without_spin_orbit_coupling_eV": 6.38, "spin_orbit_coupling_included": false, "bare_ionisation_energy_eV": 8.92, "bare_electron_affinity_eV": 1.92}, "film": {"formula": "NdCuS2", "space_group": "P2_1/c", "lattice_lengths_A": [6.496, 7.172, 6.826], "face": "(001)", "cells_in_the_ending": 1, "outer_planes_before_relaxing": "S, Cu at 0.4 Å, NdS at 1.4 Å, NdS at 1.9 Å (the cut goes through a plane of S₂, and leaves it partly filled, with S)", "on_the_relaxed_bare_face": "each element's outermost atom lies at a depth of 0.0 Å for S, 1.3 Å for Cu and 1.4 Å for Nd", "note": "The lattice lengths are the unstrained crystal's, and the bare levels the strained film's.", "hse06_gap_eV": 2.07, "r2scan_rvv10_gap_without_spin_orbit_coupling_eV": 1.39, "spin_orbit_coupling_included": true, "bare_ionisation_energy_eV": 5.83, "bare_electron_affinity_eV": 3.76}, "fit": "1 cell of NdCuS₂(001) on 4 of MgCl₂(0001), with [100] along [1-100], in 45.3 Å² and 104 atoms; the film is strained by +0.8% and −3.6% in the plane and +1.4% along its normal", "values": {"valence_offset_eV": 3.35, "conduction_offset_eV": -1.58, "work_of_separation_J_per_m2": 0.16, "shortest_distance_across_A": 3.3, "interface_dipole_eV": 0.26, "alignment": "straddling (type I), with the lower conduction edge in NdCuS₂ and the higher valence edge in NdCuS₂"}, "standard_errors": {}, "definitions": {"valence_offset_eV": "The film's valence edge less the substrate's.", "conduction_offset_eV": "The film's conduction edge less the substrate's.", "work_of_separation_J_per_m2": "The energy to part the interface into two relaxed slabs, with the film still strained.", "shortest_distance_across_A": "The shortest distance between an atom of the substrate and one of the film.", "interface_dipole_eV": "How far joining raises the film's levels against the substrate's, from where a common vacuum level puts them."}, "search": ["the learned potential PET-MAD, with D3's dispersion, relaxed 32 placings, and has a work of separation of 0.23 J/m² for this one", "MgCl₂ ends, before relaxing and in one cell of its face, in Cl, Mg at 1.4 Å, Cl at 2.7 Å", "NdCuS₂ ends, before relaxing and in one cell of its face, in S, Cu at 0.4 Å, NdS at 1.4 Å, NdS at 1.9 Å (the cut goes through a plane of S₂, and leaves it partly filled, with S)", "the potential has no spin, and was given La in place of Nd"], "other_endings": [], "bonding": "shortest distance across 3.30 Å (S–Cl, the film's atom first); contacts within 1.17 times their covalent radii and 0.7 Å of both atoms' shortest: none", "structure": {"cell_A": [[0.0, 6.261, 0.0], [-7.23, 0.0, 0.0], [0.0, 0.0, 60.48]], "symbols": "Cl Mg Cl Cl Mg Cl Cl Mg Cl Cl Mg Cl Cl Mg Cl Cl Mg Cl Cl Mg Cl Cl Mg Cl Cl Mg Cl Cl Mg Cl Cl Mg Cl Cl Mg Cl Cl Mg Cl Cl Mg Cl Cl Mg Cl Cl Mg Cl S Cu Nd S S Nd Cu S S Cu Nd S S Nd Cu S S Cu Nd S S Nd Cu S S Cu Nd S S Nd Cu S S Cu Nd S S Nd Cu S S Cu Nd S S Nd Cu S S Cu Nd S S Nd Cu S", "substrate_atoms": 48, "positions_from_the_learned_potential_A": [[-1.81, 1.04, 6.81], [-3.62, 6.26, 8.19], [-3.62, 2.08, 9.55], [-1.81, 1.04, 12.65], [-3.61, 6.26, 14.01], [-3.61, 2.09, 15.38], [-1.81, 1.04, 18.49], [-3.61, 6.26, 19.86], [-3.61, 2.09, 21.22], [-1.78, 1.09, 24.26], [-3.57, 0.03, 25.61], [-3.57, 2.12, 27.08], [-3.62, 4.17, 6.81], [-5.43, 3.13, 8.19], [-5.43, 5.21, 9.55], [-3.61, 4.17, 12.65], [-5.42, 3.13, 14.01], [-5.42, 5.22, 15.38], [-3.61, 4.17, 18.49], [-5.42, 3.13, 19.86], [-5.42, 5.22, 21.22], [-3.6, 4.17, 24.29], [-5.38, 3.13, 25.66], [-5.33, 5.24, 27.08], [-5.43, 1.04, 6.81], [-0.01, 6.26, 8.19], [-0.0, 2.08, 9.55], [-5.42, 1.04, 12.65], [0.0, 0.0, 14.01], [-0.0, 2.09, 15.38], [-5.42, 1.04, 18.49], [0.0, 0.0, 19.86], [-0.0, 2.09, 21.22], [-5.37, 1.05, 24.29], [-7.21, 0.02, 25.61], [-7.19, 2.04, 26.98], [-0.0, 4.17, 6.81], [-1.81, 3.13, 8.19], [-1.81, 5.21, 9.55], [-0.0, 4.17, 12.65], [-1.81, 3.13, 14.01], [-1.81, 5.22, 15.38], [-0.0, 4.17, 18.49], [-1.81, 3.13, 19.86], [-1.81, 5.22, 21.22], [-7.17, 4.19, 24.31], [-1.77, 3.15, 25.65], [-1.8, 5.27, 26.97], [-3.81, 5.86, 53.67], [-4.21, 4.27, 52.08], [-1.47, 5.3, 52.27], [-2.45, 2.65, 51.95], [-6.33, 3.66, 51.89], [-4.87, 1.22, 51.68], [-0.53, 2.62, 50.45], [-0.03, 0.4, 50.27], [-3.34, 5.55, 50.17], [-2.9, 3.31, 49.76], [-5.69, 4.78, 48.75], [-4.51, 2.16, 48.54], [-0.88, 3.33, 48.23], [-2.03, 0.73, 48.09], [-6.46, 2.15, 47.07], [-6.96, 6.23, 46.66], [-3.67, 5.09, 46.66], [-4.17, 2.91, 46.26], [-1.34, 4.3, 45.3], [-2.52, 1.71, 45.12], [-6.12, 2.88, 44.77], [-4.96, 0.27, 44.6], [-0.54, 1.69, 43.63], [-0.1, 5.77, 43.23], [-3.29, 4.64, 43.24], [-2.86, 2.46, 42.84], [-5.66, 3.88, 41.86], [-4.51, 1.27, 41.7], [-0.88, 2.44, 41.35], [-2.06, 6.11, 41.17], [-6.46, 1.24, 40.21], [-6.96, 5.32, 39.8], [-3.67, 4.18, 39.81], [-4.17, 2.0, 39.41], [-1.34, 3.39, 38.44], [-2.52, 0.8, 38.26], [-6.12, 1.97, 37.92], [-4.96, 5.63, 37.75], [-0.54, 0.79, 36.78], [-0.1, 4.87, 36.38], [-3.29, 3.73, 36.38], [-2.86, 1.55, 35.98], [-5.63, 2.98, 34.96], [-4.5, 0.36, 34.83], [-0.89, 1.54, 34.51], [-2.08, 5.19, 34.25], [-6.49, 0.36, 33.33], [-6.91, 4.4, 32.9], [-3.69, 3.31, 32.74], [-4.17, 1.09, 32.59], [-1.26, 2.41, 31.49], [-2.71, 0.0, 31.23], [-6.06, 1.0, 31.1], [-5.08, 4.65, 30.62], [-0.59, 5.67, 31.05], [-0.29, 4.03, 29.55]], "relaxed_positions_A": [[-1.81, 1.04, 6.81], [-3.62, 6.26, 8.19], [-3.62, 2.08, 9.55], [-1.81, 1.04, 12.65], [-3.61, 6.26, 14.01], [-3.61, 2.09, 15.38], [-1.81, 1.04, 18.49], [-3.61, 6.26, 19.86], [-3.61, 2.09, 21.22], [-1.78, 1.08, 24.24], [-3.57, 0.02, 25.6], [-3.58, 2.1, 27.04], [-3.62, 4.17, 6.81], [-5.43, 3.13, 8.19], [-5.43, 5.21, 9.55], [-3.61, 4.17, 12.65], [-5.42, 3.13, 14.01], [-5.42, 5.22, 15.38], [-3.61, 4.17, 18.49], [-5.42, 3.13, 19.86], [-5.42, 5.22, 21.22], [-3.59, 4.17, 24.27], [-5.38, 3.13, 25.65], [-5.36, 5.24, 27.02], [-5.43, 1.04, 6.81], [-0.01, 6.26, 8.19], [-0.0, 2.08, 9.55], [-5.42, 1.04, 12.65], [0.0, 0.0, 14.01], [0.0, 2.09, 15.38], [-5.42, 1.04, 18.49], [0.0, 0.0, 19.86], [0.0, 2.09, 21.22], [-5.38, 1.05, 24.26], [-7.21, 0.01, 25.61], [-7.18, 2.05, 26.97], [-0.0, 4.17, 6.81], [-1.81, 3.13, 8.19], [-1.81, 5.21, 9.55], [0.0, 4.17, 12.65], [-1.81, 3.13, 14.01], [-1.81, 5.22, 15.38], [0.0, 4.17, 18.49], [-1.81, 3.13, 19.86], [-1.81, 5.22, 21.22], [-7.18, 4.18, 24.28], [-1.77, 3.14, 25.65], [-1.8, 5.26, 26.96], [-3.79, 5.85, 53.66], [-4.19, 4.26, 52.07], [-1.45, 5.28, 52.26], [-2.43, 2.63, 51.94], [-6.31, 3.64, 51.88], [-4.85, 1.21, 51.67], [-0.51, 2.61, 50.44], [-0.01, 0.39, 50.26], [-3.33, 5.53, 50.16], [-2.88, 3.3, 49.75], [-5.67, 4.76, 48.74], [-4.49, 2.14, 48.53], [-0.86, 3.32, 48.22], [-2.02, 0.72, 48.08], [-6.44, 2.13, 47.06], [-6.94, 6.21, 46.65], [-3.65, 5.07, 46.66], [-4.15, 2.89, 46.25], [-1.32, 4.28, 45.29], [-2.5, 1.7, 45.11], [-6.1, 2.87, 44.76], [-4.94, 0.26, 44.59], [-0.52, 1.68, 43.62], [-0.09, 5.76, 43.22], [-3.27, 4.62, 43.23], [-2.84, 2.45, 42.83], [-5.64, 3.87, 41.85], [-4.49, 1.25, 41.69], [-0.86, 2.43, 41.34], [-2.04, 6.1, 41.16], [-6.44, 1.23, 40.2], [-6.94, 5.31, 39.79], [-3.65, 4.17, 39.8], [-4.15, 1.99, 39.4], [-1.32, 3.38, 38.43], [-2.5, 0.79, 38.25], [-6.1, 1.96, 37.91], [-4.94, 5.61, 37.74], [-0.52, 0.77, 36.77], [-0.09, 4.85, 36.37], [-3.27, 3.72, 36.37], [-2.84, 1.54, 35.97], [-5.62, 2.94, 35.02], [-4.49, 0.35, 34.88], [-0.88, 1.53, 34.52], [-2.08, 5.2, 34.28], [-6.52, 0.36, 33.33], [-6.91, 4.38, 33.01], [-3.66, 3.33, 32.83], [-4.19, 1.11, 32.66], [-1.23, 2.41, 31.63], [-2.74, 0.06, 31.25], [-6.08, 1.01, 31.14], [-5.14, 4.68, 30.86], [-0.64, 5.75, 30.92], [-0.24, 3.97, 29.63]], "largest_force_eV_per_A": 0.051}, "notes_on_the_results": {"warnings": ["NdCuS₂'s bare levels, and so the dipole, are those of its partly filled plane, and may be far from a real surface's. So may the line-up, where the crystals hardly bond."]}, "run_times": ["structure search with the learned potential PET-MAD and D3 (104 atoms): 163 s on 16 vCPUs (AMD EPYC).", "r²SCAN+rVV10 potentials and edges of a bulk crystal in our DFT code, 2 runs (3 to 16 atoms): 4 to 11 s each on 16 vCPUs (AMD EPYC, Intel Xeon).", "HSE06 band edges of a bulk crystal in our DFT code (3 atoms): 5 s on 16 vCPUs (AMD EPYC).", "HSE06 band edges of a bulk crystal in our DFT code (16 atoms): 49 s on 16 vCPUs (Intel Xeon).", "r²SCAN+rVV10 relaxation of a slab in our DFT code, 3 runs (48 to 104 atoms): 80 to 237 s each on 16 vCPUs (AMD EPYC, Intel Xeon).", "r²SCAN+rVV10 single point of a slab in our DFT code, 3 runs (48 to 104 atoms): 33 to 300 s each on 16 vCPUs (Intel Xeon)."]}